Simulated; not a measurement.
{"film": "amorphous In–Al oxide (In:Al = 2:1)", "defect": "one H in an oxygen vacancy", "series": "Single H atoms in oxygen vacancies in amorphous In–Al oxide (In:Al = 2:1), from site to site", "method": "Plane-wave PAW DFT in our DFT code, at the one k-point (¼, ¼, ¼) and at the film's own fixed lattice. r²SCAN found the structures, with the middle of a smooth cutoff at 330 eV in the searches and then at 540 eV. HSE06, DD-PBE0 and HISS are single points at those structures, at 510 eV. DD-PBE0 has 1/ε∞ = 0.284 of exact exchange, by the film's calculated ε∞, and HISS is a double range-separated hybrid. An even number of electrons was relaxed without spin, and then tested for a lower magnetic state in r²SCAN, but in the hybrids only at saddles with a narrow gap. \"HSE06, relaxed\" is no single point, but has each structure converged again in HSE06. At each charge DFT relaxed starting structures about the site, and for a full shell that stayed there a learned potential proposed more. The lowest form at the site was taken, which needn't be the lowest in the cell. Where hops were searched, it then settled, step by step, into any lower minimum that it reaches with its electrons kept, either over less than 0.2 eV or, if that minimum is no hop away, by a way no higher than its lowest hop. Values are for the settled form unless they say otherwise. Only forms with the H on metal were searched, and a hydroxyl beside trapped electrons may lie lower, as one did by 1.1 eV in r²SCAN in a cell of amorphous SnO₂. Further electrons count as the defect's if a metal within 4.2 Å of the H has a good share of them, so their trap may be a new bond beside it. Some starts at −1 moved metals, an O or the H by 1 to 3 Å to make room for one, and how fast such a form arises is unknown. The learned potential followed up only the first round of those starts, and only where that gave a new or lower form. A hop moves an O or H by over 1.5 Å to another site, or changes what an H is bonded to. It keeps any trapped electrons at every minimum and saddle on its way, and in r²SCAN has a barrier back of at least 0.15 eV. Its barrier is r²SCAN's highest saddle over the start, with no zero-point energy or correction for images. Where it has several, those within 0.1 eV of that one were tested too, and some lower ones, as where its prefactor is large. Its rate adds the waiting time over any of them that lengthens the wait by a quarter or more in some method. An untested one may still be the slowest. A rate is along that one way, and counts no time in any minimum but the start. A hop's end may fall further. A single hop may be undone, so these aren't the activation energies of diffusion. Climbing-image nudged elastic bands (NEBs) ran towards the likeliest neighbouring minima. A saddle was sought at each hump, and any that converged was relaxed down both sides, until saddles, or NEBs with no hump, joined the two ends, or a few rounds had run. The lowest hops found are given, with each sort of end in turn. Rates are from harmonic transition-state theory with quantum modes and no thermal expansion, times Skodje and Truhlar's tunnelling factor for a parabolic barrier. A prefactor is one saddle's rate divided by exp(−barrier/kT), so it includes the zero-point energy, which the barrier leaves out. Every method's rate has r²SCAN's prefactor, in which any other mode within 15 cm⁻¹ of zero counts as 15. The modes are the whole cell's, at the lower cutoff. Structures and charges are r²SCAN's. A metal counts as bonded to O and to H within 2.65 and 2.45 Å for In and 2.35 and 2.2 Å for Al. A bond to O is broken or made if it passes that by 0.15 Å on both sides. Coordinates are in Å from the O, the vacant site, the H or the middle of two H.", "film's_making": "The film is modelled by 6 cubic and periodic cells of 150 atoms, with no surface and no hydrogen of their own. They're fully oxidised (In at +3, Al at +3), so no cation dopes them, and they have no carriers. A learned potential cooled each from a melt, at 30 K/ps from 1,900 to 700 K, at no pressure. Its cations began mixed at random, and cells so small can't show whether they would separate. r²SCAN relaxed the cells to zero pressure, though a cube keeps a shear stress, mostly of 1 to 2 GPa, and aged them: it put a vacancy (neutral, and +2) or a proton at each O, or a hydride beside each metal atom, relaxed, undid that and relaxed again, and kept forms that were over 0.04 eV lower with no O–O or metal–metal bond. A wider search can still find lower ones. A sputtered or ALD film isn't made so, and its structure may differ.", "known_errors": "A random sample of defects was repeated, across some tens of amorphous oxides of In or Sn with various other cations. At the same structures, 55 r²SCAN barriers differed in VASP by 0.04 eV (root mean square; 5% of their mean). Against the RPA at the same structures, 227 barriers differed by 14% of their mean in r²SCAN, 8% in HSE06, 7% in DD-PBE0 and 18% in HISS (root mean squares). On average r²SCAN's were 7% lower, and HISS's 7% higher. The following tests are of the same methods in amorphous In–Ga–Zn oxides, and not in this film. At 34 sites r²SCAN's search was repeated with twice the effort and another seed. Of their 50 lowest barriers, 37 stayed within 0.05 eV. The rest moved by a median of 24%, and three several-fold, mostly as the defect began in another form. At the full cutoff and with opposite finite differences, 12 hops' r²SCAN prefactors moved by 0.08 of a decade (root mean square; 20%), but the harmonic approximation itself wasn't tested. Converged again in cells eight times as large, in r²SCAN at the lower cutoff, 61 barriers moved by 0.10 eV (root mean square; 12% of their mean), and most where the defect rearranges the film widely. Nine more had saddles whose filled level lay over r²SCAN's conduction edge or within 0.3 eV of it, and at least four of those ionised. Even with their electrons kept at the defect, the nine fell by 25% on average (17% in HSE06 at those structures), and two by over 75%.", "lab_check": "Nothing that this method gives for defects in this film has been checked against measurements. Against six measured amorphous oxides with Sn or Mg, HSE06's gaps were on average 31% too narrow, and HISS's and DD-PBE0's 12 and 15% off (root mean squares). What follows is of the same method in oxides of In, Ga and Zn alone. We found no measured barrier or rate that is known to be this defect's, so these values are unchecked. Models of films' anneals and transistors' drift that were built on like calculations have missed their tests against measurements.", "cell": {"atoms": "In40 Al20 O90", "side_Å": 12.48, "film's_density_g/cm³": 5.73}, "site": "cell 1, site 133 (In3), an O that was chosen at random, apart from its cell's others", "charges": [{"charge": "+1", "start": {"vacant_O_site_in_the_perfect_film": {"its_metals_(and_how_many_O_each_has)": "In at 2.11 Å (5 O), In at 2.11 Å (5 O), In at 2.22 Å (5 O)", "Bader_charge_e": -1.28, "electron's_potential_energy_over_the_mean_at_O_eV": 0.11}, "hydrogen_is": "H on metal", "hydrogen": [{"nearest_O_Å": 2.674, "its_metals": "In at 1.83 Å (4 O), In at 2.09 Å (4 O)", "Bader_charge_e": -0.47}]}, "search": "36 relaxations at neighbouring places, 25 NEBs and 29 saddles", "ionising": "It can give electrons to the conduction band, as it becomes a hydroxyl. In r²SCAN the lowest such way found has its top 1.09 eV over the start. That is only an upper bound, and has no rate, since the band lies well over its true edge at this k-point.", "hops": [{"hop": "from H on metal to a hydroxyl", "saddles_on_the_way": 1, "H_moves_Å": [2.2], "film's_change": {"furthest_move": "In by 0.38 Å", "bonds_broken": "1 In–O and 1 Al–O"}, "saddle": {"its_unstable_mode_moves_most": "H", "hydrogen": [{"nearest_O_Å": 1.41, "next_O_Å": 2.68, "between_those_O_Å": 3.51, "nearest_O's_metals": "In at 2.12 Å (5 O), In at 2.14 Å (4 O), In at 2.36 Å (6 O)", "its_metals": "In at 1.91 Å (4 O), In at 2.20 Å (4 O)", "Bader_charge_e": -0.04}], "atoms_within_3.5_Å_of_the_moving_H_xyz": "H 0.00 0.00 0.00; O -0.36 0.20 -1.35; In 0.91 0.14 1.68; In -0.06 -1.91 -1.08; O 0.09 2.24 1.47; In -1.30 2.37 -0.12; O -2.06 -1.78 -0.55; In 1.11 1.26 -2.44; O -2.92 1.07 -0.41; O 1.60 -2.74 -0.10; O 3.02 0.35 1.14; In -2.59 -0.21 -2.02; O 0.07 2.93 -1.56; In -2.89 -1.24 1.30", "imaginary_wavenumber_cm⁻¹": 1110}, "end": {"hydrogen_is": "a hydroxyl", "hydrogen": [{"nearest_O_Å": 0.97, "next_O_Å": 2.56, "between_those_O_Å": 3.47, "nearest_O's_metals": "In at 2.15 Å (5 O), In at 2.23 Å (4 O), In at 2.36 Å (6 O)", "Bader_charge_e": 0.51}], "trapped_electrons": {"of_the_highest_filled_level": "In with 4 O has 24% (and gains 0.78 e), In with 4 O has 12% (and gains 0.32 e)", "closest_of_those_metals": "In–In at 3.09 Å, against 3.53 in the perfect film"}}, "end_over_the_start_eV": {"r²SCAN": 0.36, "HSE06": 0.23, "DD-PBE0": 0.25, "HISS": 0.34, "HSE06, relaxed": 0.23}, "barrier_eV": {"r²SCAN": 1.04, "HSE06": 1.09, "DD-PBE0": 1.15, "HISS": 1.36, "HSE06, relaxed": 1.1}, "barrier's_range_across_methods": {"eV": 0.32, "percent_of_their_mean": 28}, "zero-point_change_eV": -0.09, "rates": {"100 °C": {"prefactor_THz": 310.0, "log10_of_the_rate_per_second": {"r²SCAN": 0.5, "HSE06": -0.3, "DD-PBE0": -1.1, "HISS": -3.9, "HSE06, relaxed": -0.3}, "range_in_decades": 4.4, "H's_rate_over_D's": 2.9}, "250 °C": {"prefactor_THz": 130.0, "log10_of_the_rate_per_second": {"r²SCAN": 4.1, "HSE06": 3.6, "DD-PBE0": 3.0, "HISS": 1.0, "HSE06, relaxed": 3.5}, "range_in_decades": 3.1, "H's_rate_over_D's": 2.0}, "400 °C": {"prefactor_THz": 87.0, "log10_of_the_rate_per_second": {"r²SCAN": 6.2, "HSE06": 5.8, "DD-PBE0": 5.3, "HISS": 3.8, "HSE06, relaxed": 5.7}, "range_in_decades": 2.4, "H's_rate_over_D's": 1.7}}}, {"hop": "H moves among the metals", "saddles_on_the_way": 4, "H_moves_Å": [4.32], "film's_change": {"furthest_move": "O by 1.48 Å", "move_over_0.5_Å": "3 O", "bonds_broken": "2 In–O", "bonds_made": "1 In–O"}, "saddle": {"its_unstable_mode_moves_most": "H", "hydrogen": [{"nearest_O_Å": 2.268, "its_metals": "In at 1.79 Å (4 O), In at 2.29 Å (5 O)", "Bader_charge_e": -0.42}], "atoms_within_3.5_Å_of_the_moving_H_xyz": "H 0.00 0.00 0.00; In 0.25 0.63 -1.66; O -1.55 -1.32 1.00; In -0.17 -0.48 2.23; O 2.28 0.83 -0.72; O 1.68 -1.39 1.72; O -1.45 -0.49 -2.37; O -0.09 1.56 2.41; O -0.72 2.51 -1.27; In 2.68 -1.17 -0.21; In -0.93 2.77 0.91; In -1.42 -2.95 -0.45; Al 2.53 2.19 0.35; O 2.11 -1.65 -2.23; O 1.15 3.25 0.52", "imaginary_wavenumber_cm⁻¹": 150}, "end": {"hydrogen_is": "H on metal", "hydrogen": [{"nearest_O_Å": 2.43, "its_metals": "In at 1.88 Å (5 O), In at 2.06 Å (4 O)", "Bader_charge_e": -0.44}]}, "end_over_the_start_eV": {"r²SCAN": 0.98, "HSE06": 0.92, "DD-PBE0": 0.91, "HISS": 0.9, "HSE06, relaxed": 0.92}, "barrier_eV": {"r²SCAN": 1.27, "HSE06": 1.19, "DD-PBE0": 1.17, "HISS": 1.12, "HSE06, relaxed": 1.12}, "barrier's_range_across_methods": {"eV": 0.16, "percent_of_their_mean": 13}, "zero-point_change_eV": 0.0, "rates": {"100 °C": {"prefactor_THz": 15.0, "log10_of_the_rate_per_second": {"r²SCAN": -4.0, "HSE06": -2.8, "DD-PBE0": -2.7, "HISS": -2.0, "HSE06, relaxed": -1.9}, "range_in_decades": 2.1, "H's_rate_over_D's": 1.2}, "250 °C": {"prefactor_THz": 17.0, "log10_of_the_rate_per_second": {"r²SCAN": 1.0, "HSE06": 1.8, "DD-PBE0": 1.9, "HISS": 2.4, "HSE06, relaxed": 2.5}, "range_in_decades": 1.5, "H's_rate_over_D's": 1.2}, "400 °C": {"prefactor_THz": 19.0, "log10_of_the_rate_per_second": {"r²SCAN": 3.8, "HSE06": 4.4, "DD-PBE0": 4.5, "HISS": 4.9, "HSE06, relaxed": 4.9}, "range_in_decades": 1.2, "H's_rate_over_D's": 1.2}}}, {"hop": "from H on metal to a hydroxyl", "saddles_on_the_way": 3, "H_moves_Å": [2.79], "film's_change": {"furthest_move": "In by 0.38 Å", "bonds_broken": "1 Al–O"}, "saddle": {"its_unstable_mode_moves_most": "H", "hydrogen": [{"nearest_O_Å": 1.498, "its_metals": "In at 2.02 Å (4 O)", "Bader_charge_e": -0.1}], "atoms_within_3.5_Å_of_the_moving_H_xyz": "H 0.00 0.00 0.00; O -1.18 -0.52 0.77; In 1.21 1.59 -0.31; In 1.80 -1.78 0.25; In -2.46 0.34 -0.61; O 0.71 1.63 1.87; In 0.38 -0.34 -2.82; O 0.20 -2.93 -0.35; O -1.65 -0.29 -2.48; O 2.13 -1.20 -1.90; In -1.15 -2.62 1.18; O 0.62 1.70 -2.52; In -0.15 -0.06 3.13; O 2.81 -0.43 1.35; O 0.43 -1.95 2.44; O -2.48 2.15 0.78", "imaginary_wavenumber_cm⁻¹": 1213}, "end": {"hydrogen_is": "a hydroxyl", "hydrogen": [{"nearest_O_Å": 0.966, "next_O_Å": 2.3, "between_those_O_Å": 2.86, "nearest_O's_metals": "Al at 2.09 Å (5 O), In at 2.20 Å (6 O), In at 2.38 Å (6 O)", "Bader_charge_e": 0.55}], "trapped_electrons": {"of_the_highest_filled_level": "In with 4 O has 22% (and gains 0.66 e), In with 4 O has 16% (and gains 0.47 e)", "closest_of_those_metals": "In–In at 2.90 Å, against 3.53 in the perfect film"}}, "end_over_the_start_eV": {"r²SCAN": -0.17, "HSE06": -0.23, "DD-PBE0": -0.21, "HISS": -0.1, "HSE06, relaxed": -0.22}, "barrier_eV": {"r²SCAN": 1.3, "HSE06": 1.43, "DD-PBE0": 1.5, "HISS": 1.76, "HSE06, relaxed": 1.4}, "barrier's_range_across_methods": {"eV": 0.46, "percent_of_their_mean": 31}, "zero-point_change_eV": -0.11, "rates": {"100 °C": {"prefactor_THz": 12000.0, "log10_of_the_rate_per_second": {"r²SCAN": -1.5, "HSE06": -3.2, "DD-PBE0": -4.2, "HISS": -7.7, "HSE06, relaxed": -2.8}, "range_in_decades": 6.2, "H's_rate_over_D's": 3.6}, "250 °C": {"prefactor_THz": 4200.0, "log10_of_the_rate_per_second": {"r²SCAN": 3.1, "HSE06": 1.9, "DD-PBE0": 1.2, "HISS": -1.4, "HSE06, relaxed": 2.2}, "range_in_decades": 4.5, "H's_rate_over_D's": 2.1}, "400 °C": {"prefactor_THz": 2800.0, "log10_of_the_rate_per_second": {"r²SCAN": 5.7, "HSE06": 4.8, "DD-PBE0": 4.2, "HISS": 2.2, "HSE06, relaxed": 5.0}, "range_in_decades": 3.5, "H's_rate_over_D's": 1.8}}, "notes": ["Its prefactor is unusually large, as the modes are much softer at the saddle. The harmonic rate may be too high, or another of its saddles may limit it."]}]}], "note_on_the_runs": "A run of rough relaxations has up to four, with the time of all and the steps of the longest.", "run_times": ["rough r²SCAN relaxations of a search, in our DFT code, 9 runs (150 atoms): 312 to 765 s each on 4 vCPUs (AMD EPYC, Intel Xeon).", "rough r²SCAN bands, with their saddles and descents, in our DFT code, 25 runs (150 atoms): 193 to 3,073 s each on 4 vCPUs (AMD EPYC, Intel Xeon).", "r²SCAN saddle search and single point, in our DFT code, 4 runs (150 atoms): 147 to 335 s each on 8 vCPUs (AMD EPYC, Intel Xeon).", "single points in HSE06, DD-PBE0, HISS, with the search for lower states, in our DFT code, 6 runs (150 atoms): 35 to 47 s each on one H100.", "HSE06 saddle search and single point, in our DFT code, 3 runs (150 atoms): 34 to 55 s each on one H100.", "r²SCAN relaxation and single point, in our DFT code, 3 runs (150 atoms): 136 to 512 s each on 8 vCPUs (AMD EPYC, Intel Xeon).", "HSE06 relaxation and single point, in our DFT code, 3 runs (150 atoms): 22 to 27 s each on one H100.", "the whole cell's rough r²SCAN force constants, by finite differences, in our DFT code, 4 runs (150 atoms): 141 to 151 s each on one H100."]}